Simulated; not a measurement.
{"material": "R-3m RbSmS₂(0001) on P-6m2 GaSe(0001)", "family": "junctions of semiconductors and insulators", "design": {"substrate": "GaSe", "film": "RbSmS2", "fit": 1}, "method": "One abrupt interface between two stoichiometric slabs in vacuum, at 0 K, with the film strained to the substrate. Each crystal was relaxed beforehand in r²SCAN+rVV10 in VASP. The learned potential PET-MAD ranked its faces and endings, and with D3 chose the arrangement, and but for a ferromagnet set the film's thinning and inner displacements and each slab's far face, which DFT holds as they are. r²SCAN+rVV10 in our DFT code (PAW, 480 eV, dipole correction) relaxed up to 6 Å on each side of the interface, and the same atoms of each slab alone, for up to three pairs of endings. The values are those of the pair with the highest work of separation less what its two cuts cost in the potential. Band edges are those of the unstrained bulk crystals in HSE06, plus any spin–orbit shift from r²SCAN in VASP, lined up by the atoms' potentials in each slab's middle, and followed to the interface along any field there.", "check_against_measurements": {"summary": "The valence offsets were compared with published measurements on 103 pairs, whatever face was measured, and the conduction offsets on 40, many of them derived from measured gaps. They were 0.91 and 0.93 eV off (root mean square). Half of the valence offsets were within 0.38 eV, but 19 missed by over 1 eV, and the worst by 3.9 eV. Sorted afterwards, those with a face that is said to be made neutral by a partly filled plane, or with a warning of a field, did no better than predicting no change, and those with a gap of over 6 eV were about 1.2 eV off. The work and the dipole are unchecked. About a fifth of the library was added after this comparison: most of its magnets, ordered alloys and semimetals, every crystal of over 24 atoms, and those with Pr, Nd or a noble gas.", "properties": {"valence offset": {"bar": "missed, with a mean error in a change of 0.92 eV, against a bar of 0.35 and 1.76 for predicting no change", "least_change_taken_as_resolved": "0.95 eV"}, "conduction offset": {"bar": "missed, with a mean error in a change of 0.70 eV, against a bar of 0.35 and 1.42 for predicting no change", "least_change_taken_as_resolved": "0.95 eV"}}}, "known_limit": "Where our DFT code holds a lanthanide's 4f shell in the core, it uses pslibrary's PAW files with an added f projector. That projector was set by agreement with VASP, so a repeat in VASP isn't wholly independent. Where a line on other endings gives only their values, their warnings weren't printed. Such an ending may have a field, charge in its bands, next to no gap or rearranged atoms, as about half of those in a test of junctions did.", "warnings": ["RbSmS₂'s bare levels, and so the dipole, are those of its partly filled plane, and may be far from a real surface's.", "The 4f electrons of Sm are held in the core, as for a trivalent atom.", "Nothing tests whether the two crystals would react, or whether this interface could be grown. Other faces, endings or oxygen contents can give very different values."], "caution": "Some of these results are doubtful; see the notes after them.", "substrate": {"formula": "GaSe", "space_group": "P-6m2", "lattice_lengths_A": [3.76, 3.76, 16.028], "face": "(0001)", "cells_in_the_ending": 1, "outer_planes_before_relaxing": "Se, Ga at 1.2 Å", "hse06_gap_eV": 1.78, "spin_orbit_coupling_included": true, "bare_ionisation_energy_eV": 5.45, "bare_electron_affinity_eV": 3.67}, "film": {"formula": "RbSmS2", "space_group": "R-3m", "lattice_lengths_A": [4.138, 4.138, 22.897], "face": "(0001)", "cells_in_the_ending": 2, "outer_planes_before_relaxing": "Rb, S₂ at 2.3 Å", "hse06_gap_eV": 3.09, "spin_orbit_coupling_included": true, "bare_ionisation_energy_eV": 2.77, "bare_electron_affinity_eV": -0.32}, "fit": "6 cells of RbSmS₂(0001) on 8 of GaSe(0001), with [1-100] along [11-20], in 97.9 Å² and 200 atoms; the film is strained by +4.9% and +4.9% in the plane and −2.9% along its normal", "values": {"valence_offset_eV": 1.24, "conduction_offset_eV": 2.55, "work_of_separation_J_per_m2": 0.15, "shortest_distance_across_A": 3.38, "interface_dipole_eV": -1.44, "alignment": "staggered (type II), with the lower conduction edge in GaSe and the higher valence edge in RbSmS₂"}, "standard_errors": {"valence_offset_eV": 0.2, "conduction_offset_eV": 0.2, "interface_dipole_eV": 0.01, "shortest_distance_across_A": 0.02}, "definitions": {"valence_offset_eV": "The film's valence edge less the substrate's.", "conduction_offset_eV": "The film's conduction edge less the substrate's.", "work_of_separation_J_per_m2": "The energy to part the interface into two relaxed slabs, with the film still strained.", "shortest_distance_across_A": "The shortest distance between an atom of the substrate and one of the film.", "interface_dipole_eV": "How far joining raises the film's levels against the substrate's, from where a common vacuum level puts them.", "standard_errors": "Rough allowances for tied endings, a field in a slab or charge in r²SCAN's bands. They aren't statistical, and leave out the method's own error."}, "search": ["the learned potential PET-MAD, with D3's dispersion, relaxed 32 placings of 2 pairs of endings, and has a work of separation of 0.29 J/m² for this one", "GaSe ends, before relaxing and in one cell of its face, in Se, Ga at 1.2 Å", "RbSmS₂(0001) is made neutral by a partly filled outer plane, and ends, before relaxing and in 2 cells of its face, in Rb, S₂ at 2.3 Å", "the potential has no spin, and was given Y in place of Sm"], "other_endings": ["in the same DFT with GaSe ending in another arrangement of the same planes, which ranks 0.00 J/m² behind: valence offset +1.25 eV, conduction offset +2.56 eV, dipole −1.41 eV and work of separation 0.15 J/m²", "another pair of endings ties with the first, in this ranking or in the potential's alone, so its values could have come first"], "bonding": "shortest distance across 3.38 Å (Rb–Se, the film's atom first); contacts within 1.17 times their covalent radii and 0.7 Å of both atoms' shortest: Rb–Se 5.1 per nm² at 3.38–3.87 Å", "structure": {"cell_A": [[7.52, 0.0, 0.0], [0.0, 13.024, 0.0], [0.0, 0.0, 67.2]], "symbols": "Se Ga Ga Se Se Ga Ga Se Se Ga Ga Se Se Ga Ga Se Se Ga Ga Se Se Ga Ga Se Se Ga Ga Se Se Ga Ga Se Se Ga Ga Se Se Ga Ga Se Se Ga Ga Se Se Ga Ga Se Se Ga Ga Se Se Ga Ga Se Se Ga Ga Se Se Ga Ga Se Se Ga Ga Se Se Ga Ga Se Se Ga Ga Se Se Ga Ga Se Se Ga Ga Se Se Ga Ga Se Se Ga Ga Se Se Ga Ga Se Se Ga Ga Se Se Ga Ga Se Se Ga Ga Se Se Ga Ga Se Se Ga Ga Se Se Ga Ga Se Se Ga Ga Se Se Ga Ga Se Rb S S Sm Sm S S Rb Rb S S Sm Sm S S Rb Rb S S Sm Sm S S Rb Rb S S Sm Sm S S Rb Rb S S Sm Sm S S Rb Rb S S Sm Sm S S Rb Rb S S Sm Sm S S Rb Rb S S Sm Sm S S Rb Rb S S Sm Sm S S Rb", "substrate_atoms": 128, "positions_from_the_learned_potential_A": [[1.88, 1.09, 7.0], [7.52, 0.0, 8.16], [0.0, 13.02, 10.6], [1.88, 1.09, 11.76], [0.0, 0.0, 15.03], [0.0, 2.17, 16.19], [0.0, 2.17, 18.62], [0.0, 0.0, 19.78], [1.88, 1.09, 23.04], [0.0, 0.0, 24.2], [0.0, 0.0, 26.63], [1.88, 1.09, 27.79], [0.0, 0.0, 31.06], [7.51, 2.17, 32.2], [7.48, 2.13, 34.65], [0.01, 13.01, 35.88], [5.64, 1.09, 7.0], [3.76, 0.0, 8.16], [3.76, 13.02, 10.6], [5.64, 1.09, 11.76], [3.76, -0.0, 15.03], [3.76, 2.17, 16.19], [3.76, 2.17, 18.62], [3.76, -0.0, 19.78], [5.64, 1.09, 23.04], [3.76, -0.0, 24.2], [3.76, -0.0, 26.63], [5.64, 1.09, 27.79], [3.76, -0.0, 31.06], [3.76, 2.17, 32.19], [3.8, 2.18, 34.63], [3.78, 0.02, 35.84], [3.76, 4.34, 7.0], [1.88, 3.26, 8.16], [1.88, 3.26, 10.6], [3.76, 4.34, 11.76], [1.88, 3.26, 15.03], [1.88, 5.43, 16.19], [1.88, 5.43, 18.62], [1.88, 3.26, 19.78], [3.76, 4.34, 23.04], [1.88, 3.26, 24.2], [1.88, 3.26, 26.63], [3.76, 4.34, 27.79], [1.88, 3.26, 31.06], [1.88, 5.43, 32.2], [1.87, 5.47, 34.63], [1.87, 3.26, 35.72], [1.88, 7.6, 7.0], [7.52, 6.51, 8.16], [0.0, 6.51, 10.6], [1.88, 7.6, 11.76], [0.0, 6.51, 15.03], [0.0, 8.68, 16.19], [0.0, 8.68, 18.62], [0.0, 6.51, 19.78], [1.88, 7.6, 23.04], [0.0, 6.51, 24.2], [0.0, 6.51, 26.63], [1.88, 7.6, 27.79], [0.0, 6.51, 31.06], [7.52, 8.68, 32.2], [7.51, 8.67, 34.66], [0.01, 6.52, 35.88], [7.52, 4.34, 7.0], [5.64, 3.26, 8.16], [5.64, 3.26, 10.6], [0.0, 4.34, 11.76], [5.64, 3.26, 15.03], [5.64, 5.43, 16.19], [5.64, 5.43, 18.62], [5.64, 3.26, 19.78], [0.0, 4.34, 23.04], [5.64, 3.26, 24.2], [5.64, 3.26, 26.63], [0.0, 4.34, 27.79], [5.64, 3.26, 31.06], [5.64, 5.43, 32.21], [5.67, 5.41, 34.67], [5.64, 3.25, 35.87], [5.64, 7.6, 7.0], [3.76, 6.51, 8.16], [3.76, 6.51, 10.6], [5.64, 7.6, 11.76], [3.76, 6.51, 15.03], [3.76, 8.68, 16.19], [3.76, 8.68, 18.62], [3.76, 6.51, 19.78], [5.64, 7.6, 23.04], [3.76, 6.51, 24.2], [3.76, 6.51, 26.63], [5.64, 7.6, 27.79], [3.76, 6.51, 31.06], [3.76, 8.68, 32.2], [3.8, 8.68, 34.64], [3.78, 6.5, 35.84], [3.76, 10.86, 7.0], [1.88, 9.77, 8.16], [1.88, 9.77, 10.6], [3.76, 10.85, 11.76], [1.88, 9.77, 15.03], [1.88, 11.94, 16.19], [1.88, 11.94, 18.62], [1.88, 9.77, 19.78], [3.76, 10.85, 23.04], [1.88, 9.77, 24.2], [1.88, 9.77, 26.63], [3.76, 10.85, 27.79], [1.88, 9.77, 31.06], [1.88, 11.94, 32.2], [1.88, 11.97, 34.64], [1.9, 9.77, 35.81], [7.52, 10.86, 7.0], [5.64, 9.77, 8.16], [5.64, 9.77, 10.6], [0.0, 10.85, 11.76], [5.64, 9.77, 15.03], [5.64, 11.94, 16.19], [5.64, 11.94, 18.62], [5.64, 9.77, 19.78], [0.0, 10.85, 23.04], [5.64, 9.77, 24.2], [5.64, 9.77, 26.63], [0.0, 10.85, 27.79], [5.64, 9.77, 31.06], [5.64, 11.94, 32.21], [5.67, 11.92, 34.67], [5.65, 9.76, 35.87], [2.46, 7.56, 60.2], [4.91, 7.56, 58.2], [1.2, 9.73, 58.26], [7.4, 7.56, 56.92], [3.7, 9.73, 56.84], [2.4, 7.56, 55.52], [6.2, 9.73, 55.52], [1.17, 9.73, 53.28], [4.93, 7.56, 53.28], [3.67, 9.73, 51.01], [7.43, 7.56, 51.01], [6.18, 9.73, 49.57], [2.42, 7.56, 49.57], [1.17, 9.73, 48.13], [4.93, 7.56, 48.13], [7.43, 7.56, 45.86], [3.67, 9.73, 45.86], [2.43, 7.56, 43.71], [6.15, 9.73, 43.69], [4.95, 7.56, 42.23], [1.13, 9.73, 42.33], [7.45, 7.56, 41.01], [3.62, 9.73, 40.96], [2.3, 7.59, 38.89], [2.46, 11.9, 60.2], [4.91, 11.9, 58.2], [1.2, 1.05, 58.26], [7.4, 11.9, 56.92], [3.7, 1.05, 56.84], [2.4, 11.9, 55.52], [6.2, 1.05, 55.52], [1.17, 1.05, 53.28], [4.93, 11.9, 53.28], [3.67, 1.05, 51.01], [7.43, 11.9, 51.01], [6.18, 1.05, 49.57], [2.42, 11.91, 49.57], [1.17, 1.05, 48.13], [4.93, 11.9, 48.13], [7.43, 11.9, 45.86], [3.67, 1.05, 45.86], [2.43, 11.9, 43.71], [6.16, 1.05, 43.69], [4.95, 11.89, 42.23], [1.13, 1.03, 42.32], [7.45, 11.9, 40.99], [3.64, 1.02, 40.95], [2.35, 11.88, 38.9], [2.46, 3.22, 60.2], [4.91, 3.22, 58.2], [1.2, 5.39, 58.26], [7.4, 3.21, 56.92], [3.7, 5.39, 56.84], [2.4, 3.22, 55.52], [6.2, 5.39, 55.52], [1.17, 5.39, 53.28], [4.93, 3.22, 53.28], [3.67, 5.39, 51.01], [7.43, 3.22, 51.01], [6.18, 5.39, 49.57], [2.42, 3.22, 49.57], [1.17, 5.39, 48.13], [4.93, 3.22, 48.13], [7.43, 3.22, 45.86], [3.67, 5.39, 45.86], [2.45, 3.22, 43.69], [6.16, 5.39, 43.69], [4.97, 3.22, 42.24], [1.14, 5.4, 42.33], [7.46, 3.22, 41.02], [3.64, 5.42, 40.94], [2.46, 3.22, 39.02]], "relaxed_positions_A": [[1.88, 1.09, 7.0], [7.52, 0.0, 8.16], [0.0, 13.02, 10.6], [1.88, 1.09, 11.76], [0.0, 0.0, 15.03], [0.0, 2.17, 16.19], [0.0, 2.17, 18.62], [0.0, 0.0, 19.78], [1.88, 1.09, 23.04], [0.0, 0.0, 24.2], [0.0, 0.0, 26.63], [1.88, 1.09, 27.79], [0.0, 0.0, 31.06], [7.51, 2.17, 32.2], [7.48, 2.15, 34.63], [0.0, 13.02, 35.83], [5.64, 1.09, 7.0], [3.76, 0.0, 8.16], [3.76, 13.02, 10.6], [5.64, 1.09, 11.76], [3.76, 0.0, 15.03], [3.76, 2.17, 16.19], [3.76, 2.17, 18.62], [3.76, 0.0, 19.78], [5.64, 1.09, 23.04], [3.76, 0.0, 24.2], [3.76, 0.0, 26.63], [5.64, 1.09, 27.79], [3.76, 0.0, 31.06], [3.76, 2.17, 32.2], [3.79, 2.18, 34.62], [3.76, 0.01, 35.79], [3.76, 4.34, 7.0], [1.88, 3.26, 8.16], [1.88, 3.26, 10.6], [3.76, 4.34, 11.76], [1.88, 3.26, 15.03], [1.88, 5.43, 16.19], [1.88, 5.43, 18.62], [1.88, 3.26, 19.78], [3.76, 4.34, 23.04], [1.88, 3.26, 24.2], [1.88, 3.26, 26.63], [3.76, 4.34, 27.79], [1.88, 3.26, 31.06], [1.88, 5.43, 32.19], [1.87, 5.47, 34.61], [1.87, 3.26, 35.71], [1.88, 7.6, 7.0], [7.52, 6.51, 8.16], [0.0, 6.51, 10.6], [1.88, 7.6, 11.76], [0.0, 6.51, 15.03], [0.0, 8.68, 16.19], [0.0, 8.68, 18.62], [0.0, 6.51, 19.78], [1.88, 7.6, 23.04], [0.0, 6.51, 24.2], [0.0, 6.51, 26.63], [1.88, 7.6, 27.79], [0.0, 6.51, 31.06], [7.52, 8.68, 32.22], [7.5, 8.68, 34.65], [0.0, 6.51, 35.83], [7.52, 4.34, 7.0], [5.64, 3.26, 8.16], [5.64, 3.26, 10.6], [0.0, 4.34, 11.76], [5.64, 3.26, 15.03], [5.64, 5.43, 16.19], [5.64, 5.43, 18.62], [5.64, 3.26, 19.78], [0.0, 4.34, 23.04], [5.64, 3.26, 24.2], [5.64, 3.26, 26.63], [0.0, 4.34, 27.79], [5.64, 3.26, 31.06], [5.64, 5.43, 32.22], [5.66, 5.41, 34.65], [5.63, 3.25, 35.83], [5.64, 7.6, 7.0], [3.76, 6.51, 8.16], [3.76, 6.51, 10.6], [5.64, 7.6, 11.76], [3.76, 6.51, 15.03], [3.76, 8.68, 16.19], [3.76, 8.68, 18.62], [3.76, 6.51, 19.78], [5.64, 7.6, 23.04], [3.76, 6.51, 24.2], [3.76, 6.51, 26.63], [5.64, 7.6, 27.79], [3.76, 6.51, 31.06], [3.76, 8.68, 32.21], [3.78, 8.69, 34.64], [3.76, 6.51, 35.79], [3.76, 10.86, 7.0], [1.88, 9.77, 8.16], [1.88, 9.77, 10.6], [3.76, 10.85, 11.76], [1.88, 9.77, 15.03], [1.88, 11.94, 16.19], [1.88, 11.94, 18.62], [1.88, 9.77, 19.78], [3.76, 10.85, 23.04], [1.88, 9.77, 24.2], [1.88, 9.77, 26.63], [3.76, 10.85, 27.79], [1.88, 9.77, 31.06], [1.88, 11.94, 32.2], [1.87, 11.96, 34.63], [1.88, 9.77, 35.79], [7.52, 10.86, 7.0], [5.64, 9.77, 8.16], [5.64, 9.77, 10.6], [0.0, 10.85, 11.76], [5.64, 9.77, 15.03], [5.64, 11.94, 16.19], [5.64, 11.94, 18.62], [5.64, 9.77, 19.78], [0.0, 10.85, 23.04], [5.64, 9.77, 24.2], [5.64, 9.77, 26.63], [0.0, 10.85, 27.79], [5.64, 9.77, 31.06], [5.64, 11.94, 32.22], [5.65, 11.92, 34.66], [5.64, 9.77, 35.84], [2.45, 7.56, 60.34], [4.89, 7.56, 58.34], [1.19, 9.73, 58.4], [7.39, 7.55, 57.06], [3.69, 9.73, 56.99], [2.38, 7.56, 55.66], [6.19, 9.73, 55.66], [1.15, 9.73, 53.42], [4.91, 7.56, 53.42], [3.66, 9.73, 51.15], [7.42, 7.56, 51.15], [6.17, 9.73, 49.71], [2.41, 7.56, 49.71], [1.15, 9.73, 48.27], [4.91, 7.56, 48.27], [7.42, 7.56, 46.01], [3.66, 9.73, 46.01], [2.43, 7.56, 43.77], [6.14, 9.73, 43.75], [4.95, 7.57, 42.29], [1.12, 9.73, 42.37], [7.45, 7.56, 40.97], [3.62, 9.74, 40.91], [2.35, 7.58, 38.95], [2.45, 11.9, 60.34], [4.89, 11.9, 58.34], [1.19, 1.05, 58.4], [7.39, 11.9, 57.06], [3.69, 1.05, 56.99], [2.38, 11.9, 55.66], [6.19, 1.05, 55.66], [1.15, 1.05, 53.42], [4.91, 11.9, 53.42], [3.66, 1.05, 51.15], [7.42, 11.9, 51.15], [6.17, 1.05, 49.71], [2.41, 11.9, 49.71], [1.15, 1.05, 48.27], [4.91, 11.9, 48.27], [7.42, 11.9, 46.01], [3.66, 1.05, 46.01], [2.43, 11.9, 43.77], [6.14, 1.05, 43.75], [4.95, 11.9, 42.29], [1.13, 1.04, 42.38], [7.45, 11.9, 40.97], [3.63, 1.03, 40.92], [2.34, 11.9, 38.94], [2.45, 3.22, 60.34], [4.89, 3.22, 58.34], [1.19, 5.39, 58.4], [7.39, 3.21, 57.06], [3.69, 5.39, 56.99], [2.38, 3.22, 55.66], [6.19, 5.39, 55.66], [1.15, 5.39, 53.42], [4.91, 3.22, 53.42], [3.66, 5.39, 51.15], [7.42, 3.22, 51.15], [6.17, 5.39, 49.71], [2.41, 3.22, 49.71], [1.15, 5.39, 48.27], [4.91, 3.22, 48.27], [7.42, 3.22, 46.01], [3.66, 5.39, 46.01], [2.44, 3.22, 43.76], [6.14, 5.39, 43.75], [4.96, 3.22, 42.3], [1.13, 5.4, 42.37], [7.46, 3.22, 40.98], [3.63, 5.41, 40.92], [2.43, 3.22, 39.04]], "largest_force_eV_per_A": 0.019}, "notes_on_the_results": {"warnings": ["In the slab of RbSmS₂, the elements' potentials have shifted from the bulk's by amounts that differ by 0.51 eV, and their mean places its edges.", "In r²SCAN's narrower gaps the two crystals' bands overlap, so charge that passes between them may make the offsets too small."]}, "run_times": ["structure search with the learned potential PET-MAD and D3 (200 atoms): 292 s on 16 vCPUs (AMD EPYC).", "r²SCAN+rVV10 potentials and edges of a bulk crystal in our DFT code, 2 runs (4 to 8 atoms): 5 to 11 s each on 16 vCPUs (AMD EPYC).", "HSE06 band edges of a bulk crystal in our DFT code (8 atoms): 9 s on 16 vCPUs (AMD EPYC).", "HSE06 band edges of a bulk crystal in our DFT code (4 atoms): 29 s on 16 vCPUs (AMD EPYC).", "r²SCAN+rVV10 relaxation of a slab in our DFT code, 5 runs (72 to 200 atoms): 45 to 2,245 s each on 16 vCPUs (AMD EPYC, Intel Xeon).", "r²SCAN+rVV10 single point of a slab in our DFT code, 2 runs (200 atoms): 453 to 943 s each on 60 vCPUs (AMD EPYC).", "r²SCAN+rVV10 single point of a slab in our DFT code, 3 runs (72 to 128 atoms): 59 to 212 s each on 16 vCPUs (AMD EPYC, Intel Xeon)."]}